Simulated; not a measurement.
{"property": "how strain changes a point defect's energies", "host": "zinc-blende GaAs", "formula": "GaAs", "defect": "Zn on a site of Ga paired with an interstitial Li", "symbol": "Zn_Ga–Li_i", "method": "Plane-wave PAW DFT, in a supercell of 256 sites with one k-point away from Γ, Gaussian smearing of 0.01 eV and no symmetry, at 0 K and without vibrations, dispersion or spin–orbit coupling. Each charge starts from its own lowest site, structure and spin, which a search of many sites, rebonded shapes and random moves had found in r²SCAN and HSE06, without strain and with an older build. HSE06 relaxed the atoms to 0.005 eV/Å without strain, and to 0.01 at each strain of the series. DD-r²SCAN and r²SCAN each moved the atoms again, without strain. Each method has its own lattice and elastic constants, and its cutoff's middle is 390 eV in HSE06, 450 eV in DD-r²SCAN and 450 eV in r²SCAN. DD-r²SCAN is a dielectric-dependent global hybrid on r²SCAN, whose 8.6% of exact exchange is the inverse of r²SCAN's optical permittivity. G₀W₀ gives only the slope of the host's gap, on r²SCAN's orbitals and lattice and among 6×6×6 k-points, and warned that its gap or screening isn't converged. Each relaxed cell was searched for lower electronic states. A strained one starts from the unstrained structure and magnetic order, so another form may come lower under strain. Dipoles come from the stress less the perfect supercell's, averaged over the defect's own symmetry.", "known_error": "Against measurements, and as a share of their mean size, HSE06 missed the volumes of 12 dopants in Si, Ge, GaAs and diamond by 20% on average, the pressure shifts of 16 levels in Si, Ge, GaAs and InP by 19%, and the traceless dipoles of 6 defects in Si and diamond by 26%, with every clear sign right. Most of those levels' shifts are largely the band's own. No other host was checked, and so no oxide or nitride.", "definitions": "Strain and stress are positive in tension. The conventional cell's a lies along x and its b in the plane of x and y, and tensors are listed as xx, yy, zz, yz, xz and xy. The elastic dipole is minus the formation energy's slope in the strain, with the atoms' chemical potentials fixed. The relaxation volume is that energy's slope in the pressure, where 1 Å³ is 6.24 meV/GPa. It's the crystal's change of volume at a fixed number of sites. An atom's listed neighbours are only its nearest, and may leave out bonds that are over about a tenth longer. Under biaxial strain the crystal is a film on the named plane with a free face, and under uniaxial stress a bar along the named direction with free sides, both by linear elasticity. Slopes are for the printed orientation under each equivalent plane or direction. The series takes at each sign the one that lowers the energy most, as if the defect could turn.", "notes": [], "host_crystal": {"space_group": "F-43m", "a_b_c_Å": {"HSE06": [5.684, 5.684, 5.684], "DD-r²SCAN": [5.658, 5.658, 5.658], "r²SCAN": [5.668, 5.668, 5.668]}, "volume_per_atom_Å3": {"HSE06": 22.95, "DD-r²SCAN": 22.64, "r²SCAN": 22.76}, "bulk_modulus_GPa": {"HSE06": 72, "DD-r²SCAN": 75, "r²SCAN": 72}, "elastic_constants_in_HSE06_GPa": {"C11": 117, "C12": 50, "C44": 60}, "band_gap_eV": {"HSE06": 1.28, "DD-r²SCAN": 1.4, "r²SCAN": 0.96}, "gap_under_pressure_meV_per_GPa": {"HSE06": 117.0, "DD-r²SCAN": 113.9, "r²SCAN": 110.7, "G₀W₀": 123.9}}, "states": [{"charge": 0, "net_spin_μB": 0, "structure_in_HSE06": {"point_group_within_0.04_Å": "mm2", "in_words": "One Zn has 4 As at 2.44 to 2.51 Å and 1 Li at 2.81 Å, and lies on a site of Ga, which in the perfect crystal has 4 neighbours at a mean 2.46 Å. One Li lies between the sites, with 4 As at 2.47 to 2.53 Å, 1 Zn at 2.81 Å and 5 Ga at 2.89 to 2.95 Å.", "nearest_atoms_Å": ["Zn 0.00 -1.40 0.00", "Li 0.00 1.40 0.00", "As -1.42 -2.78 -1.42", "As 1.42 -2.78 1.42", "As 1.45 0.04 -1.45", "As -1.45 0.04 1.45", "As -1.44 2.91 -1.44", "As 1.44 2.91 1.44", "Ga 0.04 1.47 -2.89", "Ga -2.89 1.47 0.04", "Ga 2.89 1.47 -0.04", "Ga -0.04 1.47 2.89", "Ga 0.00 4.36 0.00"]}, "Bader_charges_and_volumes_in_HSE06": "Zn +0.58 e and 15.8 Å³; Li +0.86 e and 3.3 Å³; the perfect host's As -0.82 e and 29.4 Å³; the perfect host's Ga +0.82 e and 16.5 Å³", "elastic_dipole_eV": {"HSE06": [3.2, 3.1, 3.2, 0.0, -0.1, 0.0], "DD-r²SCAN": [3.3, 3.1, 3.3, 0.0, -0.1, 0.0], "r²SCAN": [3.1, 2.9, 3.1, 0.0, -0.1, 0.0]}, "relaxation_volume_Å3": {"HSE06": 7.1, "DD-r²SCAN": 6.9, "r²SCAN": 6.8}, "slopes_of_the_formation_energy": {"meV_per_%_of_biaxial_strain": {"(0 0 1), (1 0 0)": {"HSE06": -36, "DD-r²SCAN": -36, "r²SCAN": -34}, "(0 1 0)": {"HSE06": -38, "DD-r²SCAN": -39, "r²SCAN": -37}}, "meV_per_%_of_strain_under_uniaxial_stress": {"[1 1 0], [1 -1 0], [0 1 1], [0 1 -1], [1 0 1]": {"HSE06": -18, "DD-r²SCAN": -18, "r²SCAN": -17}, "[1 0 -1]": {"HSE06": -20, "DD-r²SCAN": -21, "r²SCAN": -20}}}}], "agreement_of_the_methods": "Each of the defect's volumes and slopes has 3 methods. Of the 5 that aren't close to zero, they agree on every sign, and their range is a median 5% of the largest size.", "series_in_HSE06": {"hydrostatic_pressure": {"volume_change_%": [-1.5, 0.0, 1.5], "pressure_GPa": [1.12, 0.0, -1.04], "band_gap_eV": [1.413, 1.285, 1.158], "charge_0": {"change_in_formation_energy_meV": [48, 0, -48], "mean_distance_from_Zn_to_its_4_nearest_As_Å": [2.459, 2.473, 2.486], "mean_distance_from_Li_to_its_4_nearest_As_Å": [2.488, 2.499, 2.51]}}, "biaxial_strain_on_(0 0 1)_unless_another_is_named": {"strain_%": [-2.0, -1.0, 0.0, 1.0, 2.0], "stress_GPa": [-2.67, -1.29, 0.0, 1.2, 2.32], "volume_change_per_unit_strain": 1.15, "band_gap_eV": [1.392, 1.342, 1.285, 1.114, 0.947], "charge_0": {"plane": ["(0 0 1)", "(0 0 1)", null, "(0 1 0)", "(0 1 0)"], "change_in_formation_energy_meV": [74, 37, 0, -38, -74], "mean_distance_from_Zn_to_its_4_nearest_As_Å": [2.451, 2.462, 2.473, 2.483, 2.493], "mean_distance_from_Li_to_its_4_nearest_As_Å": [2.482, 2.491, 2.499, 2.508, 2.518]}}, "uniaxial_stress_along_[1 1 0]_unless_another_is_named": {"strain_%": [-1.0, 0.0, 1.0], "stress_GPa": [-1.25, 0.0, 1.19], "volume_change_per_unit_strain": 0.56, "band_gap_eV": [1.27, 1.285, 1.2], "charge_0": {"direction": ["[1 1 0]", null, "[1 0 -1]"], "change_in_formation_energy_meV": [18, 0, -20], "mean_distance_from_Zn_to_its_4_nearest_As_Å": [2.467, 2.473, 2.478], "mean_distance_from_Li_to_its_4_nearest_As_Å": [2.495, 2.499, 2.504]}}}, "run_times": ["HSE06 relaxation and search for lower states of the perfect supercell, in the DFT code (256 atoms): 90 s on one H200.", "HSE06 relaxation and search for lower states, in the DFT code (257 atoms): 101 s on one H100.", "HSE06 relaxations and searches for lower states under strain of the perfect supercell, in the DFT code, 5 runs (256 atoms): 169 to 315 s each on one H200.", "HSE06 relaxations and searches for lower states under strain, in the DFT code (257 atoms): 767 s on one H100.", "DD-r²SCAN relaxation and search for lower states of the perfect supercell, in the DFT code (256 atoms): 122 s on one H200.", "DD-r²SCAN relaxation and search for lower states, in the DFT code (257 atoms): 131 s on one H100.", "r²SCAN relaxation and search for lower states of the perfect supercell, in the DFT code (256 atoms): 281 s on 32 vCPUs (AMD EPYC).", "r²SCAN relaxation and search for lower states, in the DFT code (257 atoms): 489 s on 32 vCPUs (Intel Xeon 6975P-C)."]}